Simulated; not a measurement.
{"material": "Cmcm YGe₃(010) on Pbca ZnSb(100)", "family": "metals on semiconductors and insulators", "design": {"substrate": "ZnSb", "film": "YGe3", "fit": 1}, "method": "One abrupt interface between two stoichiometric slabs in vacuum, at 0 K, with the film strained to the substrate. Indices are on the axes of each space group's standard setting. Each crystal was relaxed beforehand in r²SCAN+rVV10 in VASP. The learned potential PET-MAD ranked its faces and endings, and with D3 chose the arrangement, and but for magnetic metals and some other magnets set the film's thinning and inner displacements and each slab's far face, which DFT holds as they are. r²SCAN+rVV10 in our DFT code (PAW, 480 eV, dipole correction) relaxed up to 6 Å on each side of the interface, and the same atoms of each slab alone, for up to three pairs of endings. The values are those of the pair with the highest work of separation less the cost of its two cuts, which is the potential's less what the bare slabs gain in DFT. Band edges are those of the unstrained bulk crystals in HSE06, plus any spin–orbit shift, lined up by the atoms' potentials in each slab's middle, and followed to the interface along any field there. The spin–orbit shifts of ZnSb are from r²SCAN in VASP.", "check_against_measurements": {"summary": "The barriers were compared with published measurements on 249 pairs, whatever face was measured and with a pair's two barriers related by its measured gap, and were 0.45 eV off for electrons and 0.53 for holes (root mean square), with the largest misses on wide gaps. Their differences between two substrates under one metal beat predicting none, though for electrons only narrowly without the gaps of over 5 eV, but those between two metals on one substrate didn't: they were 0.44 eV off against 0.38, though 70% of those measured at 0.2 eV or more had the right sign. The works were compared with those of 62 pairs, mostly from liquid drops on ceramics or glass and then raised by 28% (the median by which the solid metals' calculated surface energies exceed their liquids' measured surface tensions), and were 0.76 J/m² too high on average, most of all on nitrides, SiC and diamond, and their differences were worse than predicting none (1.04 against 0.54 J/m²). The dipole is unchecked. Where two metals' barriers were calculated to differ by 0.65 eV or more, the measured difference was typically a third of that, so a ranking of metals is the calculation's, and may not hold in real contacts. The 25 electron barriers that were calculated at 0.6 eV or less, with 1.5 eV or more for holes, were 0.5 eV too low on average. About a fifth of the library was added after this comparison: most of its magnets, ordered alloys and semimetals, every crystal of over 24 atoms, and those with Pr, Nd or a noble gas. Eleven electron barriers with those metals, seven of them Cr's, were then 0.77 eV off, or 0.43 without Cr on BN, which was 2.2 eV too low. Three more were stopped unfinished.", "properties": {"electron barrier": {"bar": "missed, with an error in a change of substrate of 0.63 eV, against a bar of 0.40 and 1.31 for predicting no change", "least_change_taken_as_resolved": "0.65 eV"}, "hole barrier": {"bar": "missed, with an error in a change of substrate of 0.80 eV, against a bar of 0.40 and 1.71 for predicting no change", "least_change_taken_as_resolved": "0.8 eV"}}, "failed": {"a barrier's change between two metals on one substrate": "an error of 0.44 eV, against a bar of 0.40 and 0.38 for predicting no change", "work of separation": "an error in a change of 1.04 J/m², against a bar of 0.45 and 0.54 for predicting no change"}}, "known_limit": "Against measurements of liquid metals on crystals with a gap, this method's works of separation did worse than predicting no change. They are those of ideal, clean faces, and can be many times the measured ones, above all on diamond, SiC and nitrides.", "warnings": ["Nothing tests how far the two crystals would react in time, or whether this interface could be grown. Other faces, endings or oxygen contents can give very different values."], "caution": "Some of these results are doubtful; see the notes after them.", "substrate": {"formula": "ZnSb", "space_group": "Pbca", "lattice_lengths_A": [6.194, 7.691, 8.097], "face": "(100)", "cells_in_the_ending": 1, "outer_planes_before_relaxing": "Sb₂, Zn₂ at 0.6 Å, Zn₂ at 1.1 Å, Sb₂ at 1.8 Å", "on_the_relaxed_bare_face": "each element's outermost atom lies at a depth of 0.0 Å for Sb and 1.3 Å for Zn", "hse06_gap_eV": 0.57, "r2scan_rvv10_gap_without_spin_orbit_coupling_eV": 0.43, "spin_orbit_coupling_included": true, "bare_ionisation_energy_eV": 4.74, "bare_electron_affinity_eV": 4.16}, "film": {"formula": "YGe3", "space_group": "Cmcm", "lattice_lengths_A": [3.998, 21.045, 3.886], "face": "(010)", "cells_in_the_ending": 1, "outer_planes_before_relaxing": "Y, Ge at 1.0 Å, Ge at 2.6 Å", "on_the_relaxed_bare_face": "each element's outermost atom lies at a depth of 0.0 Å for Y and 0.5 Å for Ge", "note": "The lattice lengths are the unstrained crystal's, and the bare levels the strained film's.", "bare_work_function_eV": 2.69}, "fit": "4 cells of YGe₃(010) on 1 of ZnSb(100), with [001] along [010], in 62.3 Å² and 128 atoms; the film is strained by +1.3% and −1.0% in the plane and +0.0% along its normal", "values": {"electron_barrier_eV": 0.63, "hole_barrier_eV": -0.05, "work_of_separation_J_per_m2": 1.35, "shortest_distance_across_A": 2.74, "interface_dipole_eV": -2.1}, "standard_errors": {"electron_barrier_eV": 0.2, "hole_barrier_eV": 0.2, "interface_dipole_eV": 0.2}, "definitions": {"electron_barrier_eV": "The substrate's conduction edge less the Fermi level.", "hole_barrier_eV": "The Fermi level less the substrate's valence edge.", "work_of_separation_J_per_m2": "The energy to part the interface into two relaxed slabs, with the film still strained.", "shortest_distance_across_A": "The shortest distance between an atom of the substrate and one of the film.", "interface_dipole_eV": "How far joining raises the film's levels against the substrate's, from where a common vacuum level puts them.", "standard_errors": "Rough allowances for tied endings, a field in a slab, charge in r²SCAN's bands or a semimetal's gap on the k-mesh. They aren't statistical, and leave out the method's own error."}, "search": ["the learned potential PET-MAD, with D3's dispersion, relaxed 30 placings of 3 pairs of endings, and has a work of separation of 1.43 J/m² for this one", "ZnSb ends, before relaxing and in one cell of its face, in Sb₂, Zn₂ at 0.6 Å, Zn₂ at 1.1 Å, Sb₂ at 1.8 Å", "YGe₃ ends, before relaxing and in one cell of its face, in Y, Ge at 1.0 Å, Ge at 2.6 Å"], "other_endings": ["in the same DFT with YGe₃ ending in Ge₂, Ge₂ at 2.5 Å, which ranks 0.57 J/m² behind: electron barrier 0.69 eV, hole barrier −0.12 eV, dipole −0.17 eV and work of separation 0.79 J/m², with a bare work function of 4.68 eV for YGe₃ and Ge–Zn nearest across (its joined cell's furthest atom, of Zn, moved 0.52 Å; less sure, for charge in r²SCAN's own bands and a negative barrier)", "in the same DFT with YGe₃ ending in Ge₂, Y at 2.3 Å, which ranks 0.64 J/m² behind: electron barrier 0.81 eV, hole barrier −0.23 eV, dipole +0.00 eV and work of separation 0.80 J/m², with a bare work function of 4.97 eV for YGe₃ and Ge–Zn nearest across (its joined cell's furthest atom, of Ge, moved 0.61 Å; less sure, for charge in r²SCAN's own bands, a negative barrier and a rearranged bare slab)"], "bonding": "shortest distance across 2.74 Å (Ge–Zn, the film's atom first); contacts within 1.17 times their covalent radii and 0.7 Å of both atoms' shortest: Ge–Zn 1.6 per nm² at 2.74 Å, Y–Zn 11.2 per nm² at 2.99–3.50 Å, Ge–Sb 1.6 per nm² at 3.01 Å, Y–Sb 9.6 per nm² at 3.06–3.62 Å", "structure": {"cell_A": [[7.692, 0.0, 0.0], [0.0, 8.097, 0.0], [0.0, 0.0, 57.6]], "symbols": "Sb Sb Zn Zn Zn Zn Sb Sb Sb Sb Zn Zn Zn Zn Sb Sb Sb Sb Zn Zn Zn Zn Sb Sb Sb Sb Zn Zn Zn Zn Sb Sb Sb Sb Zn Zn Zn Zn Sb Sb Sb Sb Zn Zn Zn Zn Sb Sb Sb Sb Zn Zn Zn Zn Sb Sb Sb Sb Zn Zn Zn Zn Sb Sb Ge Ge Ge Ge Y Ge Ge Y Ge Ge Ge Ge Y Ge Ge Y Ge Ge Ge Ge Y Ge Ge Y Ge Ge Ge Ge Y Ge Ge Y Ge Ge Ge Ge Y Ge Ge Y Ge Ge Ge Ge Y Ge Ge Y Ge Ge Ge Ge Y Ge Ge Y Ge Ge Ge Ge Y Ge Ge Y", "substrate_atoms": 64, "positions_from_the_learned_potential_A": [[4.52, 4.88, 6.62], [7.01, 0.85, 6.62], [0.89, 2.4, 7.94], [2.95, 6.44, 7.94], [6.51, 5.24, 8.27], [5.02, 1.19, 8.28], [3.3, 3.21, 8.58], [0.54, 7.26, 8.57], [4.5, 7.26, 10.01], [7.04, 3.21, 10.01], [0.8, 1.01, 10.67], [3.04, 5.05, 10.67], [6.89, 7.06, 11.12], [4.65, 3.01, 11.13], [3.21, 0.89, 11.78], [0.64, 4.93, 11.78], [4.49, 4.93, 13.12], [7.05, 0.89, 13.12], [0.81, 3.02, 13.76], [3.04, 7.07, 13.76], [6.88, 5.07, 14.24], [4.65, 1.02, 14.24], [3.21, 3.16, 14.88], [0.64, 7.21, 14.88], [4.49, 7.21, 16.22], [7.05, 3.16, 16.22], [0.81, 1.02, 16.86], [3.04, 5.07, 16.86], [6.88, 7.07, 17.34], [4.65, 3.02, 17.34], [3.21, 0.89, 17.98], [0.64, 4.93, 17.98], [4.49, 4.93, 19.31], [7.05, 0.89, 19.31], [0.81, 3.02, 19.95], [3.04, 7.07, 19.95], [6.88, 5.07, 20.43], [4.65, 1.02, 20.43], [3.21, 3.16, 21.07], [0.64, 7.21, 21.07], [4.49, 7.21, 22.41], [7.05, 3.16, 22.41], [0.81, 1.02, 23.05], [3.04, 5.07, 23.05], [6.88, 7.07, 23.53], [4.65, 3.02, 23.53], [3.21, 0.89, 24.17], [0.64, 4.93, 24.17], [4.43, 4.94, 25.51], [7.04, 0.94, 25.45], [0.73, 3.09, 26.2], [3.01, 7.08, 26.19], [6.84, 5.23, 26.56], [4.67, 1.07, 26.54], [3.17, 3.1, 27.19], [0.62, 7.33, 27.29], [4.46, 7.24, 28.66], [7.08, 3.26, 28.7], [0.69, 1.09, 29.46], [3.4, 5.3, 30.33], [6.82, 7.37, 29.72], [4.53, 3.43, 29.35], [3.19, 1.16, 30.34], [0.84, 5.31, 29.93], [0.84, 1.3, 50.98], [2.77, 3.33, 50.94], [0.85, 1.31, 48.5], [2.76, 3.33, 48.44], [2.77, 1.31, 46.18], [0.85, 3.33, 45.23], [2.77, 3.33, 43.62], [0.85, 1.31, 42.67], [0.85, 3.33, 40.43], [2.77, 1.31, 40.37], [0.85, 3.33, 37.96], [2.77, 1.31, 37.9], [2.77, 3.36, 35.69], [0.8, 1.31, 34.86], [2.76, 1.31, 33.31], [0.88, 7.43, 32.23], [0.84, 5.35, 50.98], [2.77, 7.38, 50.94], [0.85, 5.36, 48.5], [2.76, 7.38, 48.44], [2.77, 5.35, 46.18], [0.85, 7.38, 45.23], [2.77, 7.38, 43.62], [0.85, 5.35, 42.67], [0.85, 7.38, 40.43], [2.77, 5.35, 40.37], [0.85, 7.38, 37.96], [2.77, 5.35, 37.9], [2.77, 7.35, 35.67], [0.85, 5.36, 34.59], [2.82, 5.36, 32.97], [0.88, 3.28, 32.27], [4.69, 1.3, 50.98], [6.62, 3.33, 50.94], [4.7, 1.31, 48.5], [6.61, 3.33, 48.44], [6.62, 1.31, 46.18], [4.69, 3.33, 45.23], [6.62, 3.33, 43.62], [4.69, 1.31, 42.67], [4.69, 3.33, 40.43], [6.62, 1.31, 40.37], [4.69, 3.33, 37.96], [6.62, 1.31, 37.9], [6.62, 3.37, 35.68], [4.73, 1.3, 34.81], [6.64, 1.3, 33.12], [4.74, 7.42, 32.26], [4.69, 5.35, 50.98], [6.62, 7.38, 50.94], [4.7, 5.36, 48.5], [6.61, 7.38, 48.44], [6.62, 5.35, 46.18], [4.69, 7.38, 45.23], [6.62, 7.38, 43.62], [4.69, 5.35, 42.67], [4.69, 7.38, 40.43], [6.62, 5.35, 40.37], [4.69, 7.38, 37.96], [6.62, 5.35, 37.9], [6.62, 7.34, 35.67], [4.69, 5.36, 34.66], [6.61, 5.34, 32.97], [4.7, 3.27, 32.31]], "relaxed_positions_A": [[4.52, 4.88, 6.62], [7.01, 0.85, 6.62], [0.89, 2.4, 7.94], [2.95, 6.44, 7.94], [6.51, 5.24, 8.27], [5.02, 1.19, 8.28], [3.3, 3.21, 8.58], [0.54, 7.26, 8.57], [4.5, 7.26, 10.01], [7.04, 3.21, 10.01], [0.8, 1.01, 10.67], [3.04, 5.05, 10.67], [6.89, 7.06, 11.12], [4.65, 3.01, 11.13], [3.21, 0.89, 11.78], [0.64, 4.93, 11.78], [4.49, 4.93, 13.12], [7.05, 0.89, 13.12], [0.81, 3.02, 13.76], [3.04, 7.07, 13.76], [6.88, 5.07, 14.24], [4.65, 1.02, 14.24], [3.21, 3.16, 14.88], [0.64, 7.21, 14.88], [4.49, 7.21, 16.22], [7.05, 3.16, 16.22], [0.81, 1.02, 16.86], [3.04, 5.07, 16.86], [6.88, 7.07, 17.34], [4.65, 3.02, 17.34], [3.21, 0.89, 17.98], [0.64, 4.93, 17.98], [4.49, 4.93, 19.31], [7.05, 0.89, 19.31], [0.81, 3.02, 19.95], [3.04, 7.07, 19.95], [6.88, 5.07, 20.43], [4.65, 1.02, 20.43], [3.21, 3.16, 21.07], [0.64, 7.21, 21.07], [4.49, 7.21, 22.41], [7.05, 3.16, 22.41], [0.81, 1.02, 23.05], [3.04, 5.07, 23.05], [6.88, 7.07, 23.53], [4.65, 3.02, 23.53], [3.21, 0.89, 24.17], [0.64, 4.93, 24.17], [4.46, 4.95, 25.49], [7.03, 0.93, 25.48], [0.71, 3.09, 26.2], [3.01, 7.07, 26.19], [6.86, 5.24, 26.59], [4.65, 1.07, 26.58], [3.17, 3.14, 27.18], [0.63, 7.34, 27.32], [4.44, 7.16, 28.72], [7.08, 3.2, 28.72], [0.72, 1.06, 29.54], [3.36, 5.24, 30.35], [6.83, 7.39, 29.73], [4.54, 3.43, 29.34], [3.26, 1.17, 30.3], [0.78, 5.28, 29.95], [0.85, 1.31, 51.03], [2.78, 3.33, 50.99], [0.85, 1.32, 48.54], [2.76, 3.33, 48.48], [2.77, 1.31, 46.23], [0.85, 3.33, 45.27], [2.77, 3.33, 43.67], [0.85, 1.31, 42.71], [0.85, 3.33, 40.47], [2.77, 1.31, 40.41], [0.85, 3.33, 38.0], [2.77, 1.31, 37.94], [2.78, 3.35, 35.71], [0.81, 1.31, 34.86], [2.76, 1.27, 33.26], [0.85, 7.4, 32.24], [0.85, 5.35, 51.03], [2.78, 7.38, 50.99], [0.85, 5.36, 48.54], [2.76, 7.38, 48.48], [2.77, 5.36, 46.23], [0.85, 7.38, 45.27], [2.77, 7.38, 43.67], [0.85, 5.36, 42.71], [0.85, 7.38, 40.47], [2.77, 5.36, 40.41], [0.85, 7.38, 38.0], [2.77, 5.36, 37.94], [2.78, 7.36, 35.7], [0.85, 5.36, 34.66], [2.82, 5.35, 33.03], [0.87, 3.27, 32.25], [4.69, 1.31, 51.03], [6.62, 3.33, 50.99], [4.7, 1.32, 48.54], [6.61, 3.33, 48.48], [6.62, 1.31, 46.23], [4.7, 3.33, 45.27], [6.62, 3.33, 43.67], [4.7, 1.31, 42.71], [4.7, 3.33, 40.47], [6.62, 1.31, 40.41], [4.7, 3.33, 38.0], [6.62, 1.31, 37.94], [6.62, 3.36, 35.72], [4.72, 1.31, 34.78], [6.64, 1.28, 33.13], [4.76, 7.39, 32.26], [4.69, 5.35, 51.03], [6.62, 7.38, 50.99], [4.7, 5.36, 48.54], [6.61, 7.38, 48.48], [6.62, 5.36, 46.23], [4.7, 7.38, 45.27], [6.62, 7.38, 43.67], [4.7, 5.36, 42.71], [4.7, 7.38, 40.47], [6.62, 5.36, 40.41], [4.7, 7.38, 38.0], [6.62, 5.36, 37.94], [6.62, 7.36, 35.72], [4.69, 5.36, 34.71], [6.62, 5.32, 33.05], [4.72, 3.27, 32.32]], "largest_force_eV_per_A": 0.013}, "notes_on_the_results": {"warnings": ["The Fermi level has reached r²SCAN's own valence band, whose carriers hold it back, so the barriers are less sure. The edges are read just behind the relaxed atoms.", "A negative barrier's size isn't reliable, since the edges were corrected after the charge had settled, and the k-mesh misses the band's extremum. It means that there is little or no barrier, and that the other is about the gap.", "The comparison with measurements had no search of the whole zone, and took every spin–orbit shift from r²SCAN, so it doesn't test how the edges of ZnSb are found here."]}, "run_times": ["structure search with the learned potential PET-MAD and D3 (128 atoms): 236 s on 16 vCPUs (AMD EPYC).", "r²SCAN+rVV10 potentials and edges of a bulk crystal in our DFT code (16 atoms): 7 s on 16 vCPUs (AMD EPYC).", "HSE06 band edges of a bulk crystal in our DFT code (16 atoms): 23 s on 16 vCPUs (AMD EPYC).", "r²SCAN+rVV10 relaxation of a slab in our DFT code, 6 runs (64 to 128 atoms): 74 to 773 s each on 16 vCPUs (Intel Xeon).", "r²SCAN+rVV10 single point of a slab in our DFT code, 4 runs (64 to 128 atoms): 86 to 353 s each on 16 vCPUs (AMD EPYC, Intel Xeon).", "r²SCAN+rVV10 relaxation of a slab in our DFT code (64 atoms): 286 s on 16 vCPUs (Intel Xeon).", "r²SCAN+rVV10 single point of a slab in our DFT code, 3 runs (64 to 128 atoms): 302 to 6,081 s each on 16 vCPUs (Intel Xeon).", "HSE06 band edges of ZnSb, at listed points and over the zone, in our DFT code (16 atoms): 21 s on 16 vCPUs (AMD EPYC)."]}